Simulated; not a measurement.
{"material": "amorphous Si₅₆Y₄₄ oxynitride with 16% N", "family": "silicate, aluminate and oxynitride glasses", "design": {"Al": 0, "Mg": 0, "Sr": 0, "La": 0, "Y": 44, "Sc": 0, "Ta": 0, "Ti": 0, "nitrogen": 16}, "nominal_atomic_percent": {"Si": 21.15, "Y": 16.61, "O": 52.28, "N": 9.96}, "method": "One small cell of this glass, which a learned potential quenched from the melt. r²SCAN in the DFT code relaxed the atoms without spin, in a cell whose volume the potential had set, and HSE06 was run on the result. A gap lies between a cell's highest filled and lowest empty levels at Γ, so tail and defect states count. The formation energy is from the elements' crystals and O₂ and N₂ molecules, with no correction. The quench is many orders of magnitude faster than any real melt's, and the glass has no hydrogen or pores, so a deposited film may be denser or lighter. This composition may crystallise, unmix or lose nitrogen when it is really melted.", "check_against_measurements": "None of these values has been checked against measurements.", "atoms_in_the_cell": {"N": 8, "O": 43, "Si": 17, "Y": 14}, "shows_crystalline_order": false, "formation_energy_ev_per_atom": -3.014, "r2scan_gap_ev": 4.247, "hse06_gap_ev": 5.154, "relaxation": {"converged": true, "steps": 7, "energy_change_ev": -0.103, "largest_force_left_ev_per_angstrom": 0.053}, "structure_from_the_learned_potential": {"cubic_cell_side_angstrom": 10.291, "positions_angstrom": {"N": [[2.958, 2.433, 6.878], [5.822, 9.84, 5.393], [1.947, 1.372, 9.538], [5.693, 2.546, 5.245], [0.066, 7.847, 6.489], [1.442, 0.153, 6.704], [4.908, 3.373, 2.541], [0.719, 9.67, 1.898]], "O": [[2.938, 1.554, 2.204], [0.02, 1.816, 1.203], [5.341, 0.809, 3.169], [2.006, 8.317, 3.837], [8.527, 4.769, 9.618], [7.586, 2.448, 0.208], [7.15, 9.358, 8.991], [5.451, 7.361, 10.172], [5.365, 7.118, 7.358], [1.059, 3.882, 0.411], [1.284, 2.084, 4.663], [3.67, 10.191, 8.428], [8.352, 6.46, 7.636], [9.9, 7.448, 3.201], [6.374, 4.818, 0.692], [10.015, 2.581, 8.763], [5.933, 3.96, 7.816], [4.813, 1.137, 0.576], [2.817, 7.4, 7.747], [1.372, 9.087, 9.051], [8.531, 7.416, 0.427], [9.057, 10.074, 7.063], [8.334, 0.012, 2.184], [1.091, 5.145, 2.892], [0.599, 6.6, 9.209], [4.048, 3.957, 10.28], [7.796, 7.655, 5.299], [3.506, 4.118, 4.751], [3.694, 5.035, 7.229], [6.069, 5.107, 4.275], [2.753, 7.395, 0.129], [3.597, 6.909, 5.331], [4.27, 5.948, 1.795], [3.497, 0.624, 4.944], [8.083, 2.885, 6.848], [9.322, 10.218, 10.072], [8.588, 4.553, 1.948], [9.277, 5.572, 5.359], [6.067, 1.432, 7.718], [1.33, 4.65, 6.301], [4.183, 8.66, 1.772], [10.087, 9.723, 4.552], [6.611, 8.035, 2.977]], "Si": [[7.83, 3.973, 0.595], [4.846, 4.497, 1.25], [0.725, 2.445, 10.037], [4.203, 7.297, 0.882], [2.057, 0.182, 8.305], [0.549, 8.807, 3.305], [2.234, 1.38, 5.748], [2.83, 3.989, 6.303], [4.562, 1.756, 2.051], [5.085, 3.857, 4.233], [6.454, 2.799, 6.807], [3.925, 6.595, 6.865], [5.114, 0.957, 4.832], [9.704, 0.255, 1.32], [8.941, 6.965, 6.177], [0.054, 9.532, 6.212], [1.897, 7.508, 9.033]], "Y": [[7.706, 9.524, 4.215], [7.764, 6.164, 3.538], [4.315, 8.494, 4.01], [5.551, 9.395, 7.602], [9.254, 8.327, 8.842], [6.539, 5.831, 8.825], [6.994, 8.845, 0.894], [8.175, 1.259, 8.673], [1.388, 3.047, 2.753], [2.661, 10.098, 0.849], [4.203, 2.309, 8.907], [9.628, 4.363, 7.495], [1.257, 6.292, 4.693], [10.232, 5.81, 1.008]]}}, "structure_relaxed_by_dft": {"cubic_cell_side_angstrom": 10.291, "positions_angstrom": {"N": [[2.926, 2.455, 6.921], [5.782, 9.831, 5.375], [1.938, 1.367, 9.555], [5.654, 2.559, 5.256], [0.101, 7.823, 6.459], [1.447, 0.148, 6.716], [4.876, 3.399, 2.558], [0.7, 9.647, 1.865]], "O": [[2.904, 1.559, 2.241], [10.266, 1.809, 1.175], [5.294, 0.824, 3.172], [2.037, 8.289, 3.78], [8.527, 4.748, 9.587], [7.589, 2.443, 0.204], [7.15, 9.341, 8.951], [5.451, 7.37, 10.143], [5.409, 7.106, 7.335], [1.059, 3.867, 0.401], [1.225, 2.107, 4.716], [3.67, 10.194, 8.461], [8.373, 6.461, 7.613], [9.93, 7.412, 3.174], [6.402, 4.83, 0.723], [10.007, 2.561, 8.744], [5.931, 3.951, 7.831], [4.772, 1.185, 0.588], [2.88, 7.395, 7.806], [1.371, 9.089, 9.053], [8.486, 7.392, 0.4], [9.064, 10.05, 7.022], [8.336, 10.285, 2.198], [1.121, 5.112, 2.876], [0.609, 6.629, 9.251], [4.072, 4.019, 10.281], [7.833, 7.662, 5.273], [3.48, 4.147, 4.772], [3.713, 5.032, 7.237], [6.04, 5.134, 4.289], [2.751, 7.423, 0.166], [3.586, 6.933, 5.36], [4.301, 5.986, 1.81], [3.462, 0.683, 4.957], [8.061, 2.865, 6.834], [9.277, 10.193, 10.071], [8.635, 4.537, 1.918], [9.286, 5.565, 5.344], [6.051, 1.422, 7.702], [1.333, 4.674, 6.312], [4.234, 8.675, 1.757], [10.116, 9.692, 4.533], [6.621, 8.053, 2.987]], "Si": [[7.853, 3.963, 0.58], [4.861, 4.524, 1.267], [0.702, 2.442, 10.026], [4.222, 7.312, 0.874], [2.059, 0.183, 8.317], [0.571, 8.776, 3.278], [2.203, 1.409, 5.781], [2.82, 4.003, 6.326], [4.522, 1.783, 2.067], [5.05, 3.881, 4.245], [6.432, 2.792, 6.815], [3.955, 6.584, 6.883], [5.08, 0.966, 4.833], [9.681, 0.246, 1.307], [8.971, 6.957, 6.157], [0.077, 9.506, 6.195], [1.918, 7.518, 9.055]], "Y": [[7.721, 9.547, 4.237], [7.77, 6.16, 3.535], [4.392, 8.435, 3.993], [5.526, 9.384, 7.595], [9.271, 8.31, 8.834], [6.574, 5.828, 8.839], [7.015, 8.855, 0.875], [8.167, 1.237, 8.649], [1.291, 3.002, 2.764], [2.671, 10.12, 0.875], [4.199, 2.347, 8.924], [9.618, 4.326, 7.462], [1.275, 6.276, 4.671], [10.283, 5.795, 1.028]]}}, "run_times": ["a learned potential's quench at 7 K/ps in LAMMPS, 4 melts to a run, 4 runs (397 to 400 atoms): 4,588 to 5,356 s each on 4 vCPUs (AMD EPYC).", "a learned potential's quench of 6 small cells in LAMMPS (82 atoms): 295 s on 4 vCPUs (AMD EPYC).", "r²SCAN relaxation, 6 runs (77 to 82 atoms): 20 to 234 s each on 16 vCPUs (AMD EPYC, Intel Xeon).", "r²SCAN single point, 6 runs (77 to 82 atoms): 6 to 10 s each on 16 vCPUs (AMD EPYC).", "HSE06 single point, 6 runs (77 to 82 atoms): 14 to 24 s each on 16 vCPUs (AMD EPYC, Intel Xeon)."]}